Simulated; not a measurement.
{"formula": "RaNiH4", "space_group": "Cmcm", "property": "orbital make-up of the electronic states", "method": {"name": "r²SCAN, with Löwdin's projections of the states", "program": "our DFT code", "known_error": "In our tests on 61 crystals, our DFT code and VASP agreed within 0.05 eV on a centre and 1 point on a share nine times in ten, but another choice of orbitals often changes a share by 10 to 60% of itself, and typically moves a centre by 0.1 eV, or by 0.3 for an early metal's d and 0.7 for a metal's p."}, "notes": ["Our DFT code projects the states on free atoms' orbitals, made orthogonal by Löwdin's method, and our own script averages over energy, so counts and shares are approximate.", "A shell's centre is the mean energy of the middle 80% of its filled states, over all its element's atoms, and its marks are the means around their 10% and 90% points. Its count includes its share of the bonds, so a formally empty shell has one too.", "Energies are from the Fermi level, and states are counted down to −12 eV. A shell may have gaps between its marks, so its centre is a mean and needn't be a level. Weight in a distant band can pull a mark far out, and the centre too.", "Densities of states are of both spins, and are converged to about 5%, except beside narrow peaks and in dips. Those at the Fermi level are averaged over about 0.1 eV, so beside a steep edge they take in its tail.", "The rest of the states lies in shells that aren't named, such as most elements' outer s, or in no orbital, as between the atoms. Most metals' empty p shells aren't projected on, so their neighbours' counts and shares take in part of that weight.", "The empty d shell of Ra is projected on for the shares, and not for the counts.", "The d shell of Ra is wide enough to take in part of the neighbours' states, so its weight at the Fermi level can be too high.", "The values leave out spin–orbit coupling.", "The remaining notes are on the crystal's structure and ground state.", "Nearly all the compounds of Ra from which the hull is built are copies of like elements' compounds, so a missing competing phase is likelier than usual."], "structure": {"cell": {"a": 5.44, "b": 11.084, "c": 4.9}, "sites": [["Ra", "4c", 0, 0.1403, 0.25], ["Ni", "4c", 0, 0.4487, 0.25], ["H", "8f", 0, 0.4241, 0.5711], ["H", "8g", 0.25, 0.871, 0.25]], "relaxed_in": "r²SCAN", "starting_structure": "a guess, made by putting other elements into another crystal's structure, with its cell estimated from like compounds, by learned potentials and a fit to DFT's volumes"}, "values": {"filled_shells": {"Ni 3d": {"electrons_per_atom": 8.9, "centre_eV": -2.3, "lower_mark_eV": -4.7, "upper_mark_eV": -0.9}, "H 1s": {"electrons_per_atom": 1.3, "centre_eV": -4.9, "lower_mark_eV": -7.8, "upper_mark_eV": -1.8}}, "states_at_the_fermi_level_per_eV_per_atom": 0.032, "mean_states_per_eV_per_atom_in_ranges_from_the_fermi_level": {"−1.5 to 0 eV": 0.39, "−0.3 to 0 eV": 0.078, "0 to 0.3 eV": 0.02, "0 to 1.5 eV": 0.074}, "shares_at_the_fermi_level_percent": {"Ni 3d": 47, "H 1s": 29, "Ra 6d": 18, "the rest": 7}, "states_at_the_fermi_level_per_eV_per_atom_of_its_element": {"Ra 6d": 0.034, "Ni 3d": 0.091, "H 1s": 0.014}}, "ground_state": {"method": "r²SCAN", "program": "our DFT code", "energy_above_hull_meV_per_atom": 26, "magnetic_order": "none"}, "notes_on_the_results": {"notes": ["Within 1.5 eV of the Fermi level the density of states, per eV and atom and averaged over about 0.1 eV, is highest (0.69) at −0.80 eV. It stays above half of that from −2.23 to −0.63 eV, which reaches beyond those 1.5 eV. Within 1.5 eV of the Fermi level it is lowest (0.018) at +0.15 eV."]}, "run_times": {"this_property": ["Our DFT code, r²SCAN single point with density of states, 2 runs (12 atoms, 7×7×7 k-mesh, 14×14×14 k-mesh for the density of states): 12 to 35 s each on 16 vCPUs.", "Of these, the runs added for the analysis of the shells (methods run: r²SCAN) used 3.2 vCPU-minutes.", "Of these, the runs added for the analysis of the Fermi level (methods run: r²SCAN) used 9.3 vCPU-minutes.", "A calculation may also rest on runs that weren't added for it."]}}